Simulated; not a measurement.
{"formula": "Ba2AlSe4", "space_group": "P2_1/m", "property": "Bader charges", "method": {"name": "r²SCAN+rVV10, with Bader's analysis of the density", "program": "our DFT code", "known_error": "In our tests on over 100 crystals, our DFT code's and VASP's mean charges of an element differed by 0.01 e in the median, and by about 0.3 e at most, in perchlorates, where our DFT code's match a calculation with all the electrons."}, "notes": ["Sites are numbered by element in the order of the structure's list, and are given only where an element's atoms differ by 0.05 e or more.", "A Bader charge is not an oxidation state: in a salt it's usually smaller, and in an alloy it also counts how the atoms share the space.", "Our own script averages the atoms' charges, and gives any maximum of the density on a bond between two like atoms of a non-metal or metalloid to those atoms.", "Electrons between the atoms, as in an electride, count as an atom's unless the density has a maximum there."], "structure": {"cell": {"a": 7.403, "b": 6.277, "c": 9.412, "beta": 108.13}, "sites": [["Ba", "2e", 0.2068, 0.25, 0.4263], ["Ba", "2e", 0.2747, 0.25, 0.9474], ["Al", "2e", 0.7444, 0.25, 0.8044], ["Se", "2e", 0.8864, 0.25, 0.0647], ["Se", "2e", 0.9276, 0.25, 0.6388], ["Se", "4f", 0.4916, 0.5108, 0.7285]], "relaxed_in": "r²SCAN+rVV10", "starting_structure": "a guess, made by putting other elements into a known structure and scaling its cell"}, "values": {"mean_charges_e": {"Ba": 1.46, "Al": 2.2, "Se": -1.28}, "charges_of_unlike_sites_e": {"Se1": -1.45, "Se2": -1.46, "Se3": -1.11}, "mean_basin_volumes_Å3": {"Ba": 26.9, "Al": 6.2, "Se": 36.9}}, "ground_state": {"method": "r²SCAN+rVV10", "program": "our DFT code", "energy_above_hull_meV_per_atom": 44, "magnetic_order": "none"}, "notes_on_the_results": {"notes": ["The remaining notes are on the crystal's structure and ground state.", "The crystal lies 44 meV per atom above another structure of this formula, one built by analogy with a form of Ba₂GaSe₄, in space group P2_1/c."]}, "run_times": {"this_property": ["Our DFT code, r²SCAN+rVV10 single point with Bader charges (14 atoms, 216 k-points): 29 s on 16 vCPUs (AMD EPYC)."]}}